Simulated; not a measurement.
{"formula": "Gd3VO7", "space_group": "C222_1", "property": "lattice thermal conductivity", "of": {"temperature_K": 300}, "method": {"name": "harmonic phonons by finite displacements in r²SCAN", "program": "Our DFT code for the forces and phonopy 4.13 for the interpolation, with our own scripts for the force constants and sums", "known_error": "In our tests of r²SCAN, 11 of 136 crystals with a measured structure had an imaginary mode, and in 7 crystals whose lowest mode was at 20i to 73i cm⁻¹, VASP's lay within 9 cm⁻¹ of it."}, "notes": ["The remaining notes are on the crystal's structure and ground state.", "The gap in r²SCAN is typically 20 to 30% too narrow, by our tests.", "r²SCAN can choose the wrong magnetic order, or give one to a crystal that really has none."], "caution": "The crystal's structure or ground state is in some doubt; see the notes after the results.", "values": {"conductivity_W_per_m_K": null}, "structure": {"cell": {"a": 7.574, "b": 10.435, "c": 7.337}, "sites": [["Gd", "4a", 0.0502, 0, 0], ["Gd", "8c", 0.2306, 0.2726, 0.7631], ["V", "4a", 0.5086, 0, 0], ["O", "4b", 0, 0.1296, 0.25], ["O", "4b", 0, 0.556, 0.25], ["O", "4b", 0, 0.8604, 0.25], ["O", "8c", 0.1612, 0.3776, 0.0475], ["O", "8c", 0.1961, 0.3777, 0.4795]], "relaxed_in": "r²SCAN", "starting_structure": "a guess, made by putting other elements into another crystal's structure, and relaxing or resizing it with learned potentials"}, "ground_state": {"method": "r²SCAN", "program": "our DFT code", "energy_above_hull_meV_per_atom": 75, "magnetic_order": "antiferromagnetic", "kind_of_order_is_decided_in_this_method": false}, "notes_on_the_results": {"notes": ["No conductivity was calculated, since the Boltzmann equation needs every phonon to be real.", "There are imaginary modes at 3 of the 6 wavevectors that were calculated. The lowest calculated mode is 305i cm⁻¹ at Γ. It has 75% of its kinetic energy on V and 24% on O, and moves the atoms mostly along c. V moves furthest. So the crystal, as calculated, would distort at 0 K.", "The remaining notes are on the crystal's structure and ground state.", "Learned potentials relaxed some other structures of this formula and put them higher, and DFT didn't calculate them, so one may still be lower.", "The magnetic order is undecided, since the lowest states are too close to rank with confidence.", "The gap depends on the order: in r²SCAN and on the same k-points, another state, with a net moment of 7.0 μB per formula unit, has a gap that is 0.13 eV narrower."]}, "run_times": {"this_property": ["Our DFT code, r²SCAN single point, 158 runs (spin-polarised): from 61 s (22 atoms, 128 k-points) to 6.3 min (44 atoms, 64 k-points) on 16 vCPUs (AMD EPYC), summing to 6.1 h.", "Our DFT code, PBEsol+U single point (22 atoms, 36 k-points, spin-polarised): 43 s on 4 vCPUs (AMD EPYC).", "Our DFT code, PBEsol+U single point (22 atoms, 144 k-points, spin-polarised): 33 s on 16 vCPUs (AMD EPYC).", "Our DFT code, PBEsol+U relaxation (22 atoms, 36 k-points, spin-polarised, 6 steps): 25 s on 16 vCPUs (AMD EPYC).", "Our DFT code, PBEsol+U single point with band energies, 2 runs (22 atoms, 144 k-points, spin-polarised): 44 s (bands at 25 k-points) and 66 s (bands at 74 k-points) on 16 vCPUs (AMD EPYC).", "Our DFT code, PBEsol+U DFPT permittivity and Born charges with their ground state (22 atoms, 60 k-points, 240-point k-mesh for the field's response in a reduced basis, spin-polarised): 6.8 min on 32 vCPUs (AMD EPYC).", "phonopy, phonon spectrum and thermal properties from given force constants (22 atoms): 6 s on 4 vCPUs (AMD EPYC).", "phonopy, phonon density of states from given force constants (22 atoms): 3 s on 4 vCPUs (AMD EPYC).", "Together these used 102 vCPU-hours."]}}